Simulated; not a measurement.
{"series": "Adsorption of the chlorosilanes on fluorinated hexagonal La₂O₃(0001), with 15.0 F per nm²", "what_changes": "the number of Cl", "about": "These values are gathered from the members' own records, and the series may have further members that aren't given here. A pair of members is compared in the methods that have both. The methods disagree on it if two put it in opposite orders, each by more than any stated margin, and it's otherwise too close to tell if one is within that margin. Signs are counted likewise. A percentage is null where the mean size is within the margin. Agreement between methods doesn't show that they're right.", "quantities": [{"quantity": "adsorption energy, in eV", "methods_and_checks": ["Plane-wave PAW DFT, with one adsorbate in a periodic slab's cell. A learned potential proposed the poses, r²SCAN+rVV10 relaxed the best, and the other functionals took its lowest structure, which they relaxed again on metals and left as it was elsewhere, so another form may be lower in them. Each value is for the lowest structure found in which the adsorbate stays whole, counted from the clean slab and the free adsorbate, and is negative for binding. A member that reacted in every start, or in effect in its lowest structure, is missing. Reactions weren't searched for and no barrier was calculated, so a member with no remark on a lower product may be only metastable too. Members can also differ in their cell, as each one's coverage shows, and unlike surfaces in their slab's thickness and in how fully they're ended."], "members": [{"member": "SiH4", "note": "0.8 per nm²; H partly bonded to the surface's La at 2.76 Å; counted from a metastable form of the clean slab; its class is unchecked against measurements", "r²SCAN+rVV10": -0.31, "rev-vdW-DF2": -0.24, "RPBE-D3": -0.23, "HSE06-D3": -0.39, "ωB97M-V": -0.33}, {"member": "SiH2Cl2", "note": "0.8 per nm²; Cl bonded to the surface's La at 3.36 Å; counted from a metastable form of the clean slab; its class is unchecked against measurements", "r²SCAN+rVV10": -0.6, "rev-vdW-DF2": -0.48, "RPBE-D3": -0.4, "HSE06-D3": -0.74, "ωB97M-V": -0.63}, {"member": "SiCl4", "note": "0.8 per nm²; Cl bonded to the surface's La at 3.33 Å; counted from a metastable form of the clean slab; its class is unchecked against measurements", "r²SCAN+rVV10": -0.61, "rev-vdW-DF2": -0.46, "RPBE-D3": -0.38, "HSE06-D3": -0.75, "ωB97M-V": -0.64}], "agreement": {"margin": 0.05, "all methods": {"on_each_member's_sign": {"agree": 3, "disagree": 0}, "on_each_pair's_order": {"agree": 2, "disagree": 0, "too_close_to_tell": 1}}, "rev-vdW-DF2 against r²SCAN+rVV10": {"on_each_member's_sign": {"agree": 3, "disagree": 0}, "on_each_pair's_order": {"agree": 2, "disagree": 0, "too_close_to_tell": 1}, "mean_difference": 0.113, "mean_absolute_difference_as_percent_of_the_mean_size": 22.4, "mean_absolute_difference_in_changes_between_members_as_percent_of_their_mean_size": 26.7}, "RPBE-D3 against r²SCAN+rVV10": {"on_each_member's_sign": {"agree": 3, "disagree": 0}, "on_each_pair's_order": {"agree": 2, "disagree": 0, "too_close_to_tell": 1}, "mean_difference": 0.17, "mean_absolute_difference_as_percent_of_the_mean_size": 33.6, "mean_absolute_difference_in_changes_between_members_as_percent_of_their_mean_size": 50.0}, "HSE06-D3 against r²SCAN+rVV10": {"on_each_member's_sign": {"agree": 3, "disagree": 0}, "on_each_pair's_order": {"agree": 2, "disagree": 0, "too_close_to_tell": 1}, "mean_difference": -0.12, "mean_absolute_difference_as_percent_of_the_mean_size": 23.7, "mean_absolute_difference_in_changes_between_members_as_percent_of_their_mean_size": 20.0}, "ωB97M-V against r²SCAN+rVV10": {"on_each_member's_sign": {"agree": 3, "disagree": 0}, "on_each_pair's_order": {"agree": 2, "disagree": 0, "too_close_to_tell": 1}, "mean_difference": -0.0267, "mean_absolute_difference_as_percent_of_the_mean_size": 5.3, "mean_absolute_difference_in_changes_between_members_as_percent_of_their_mean_size": 3.3}}}]}